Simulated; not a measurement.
{"series": "Grain boundaries in CoSi2 (fluorite): symmetric tilt about [11-2]", "what_changes": "the tilt angle, which is 0° on (1-10)", "about": "These values are gathered from the members' own records, and the series may have further members that aren't given here. A pair of members is compared in the methods that have both. The methods disagree on it if two put it in opposite orders, each by more than any stated margin, and it's otherwise too close to tell if one is within that margin. Signs are counted likewise. A percentage is null where the mean size is within the margin. Agreement between methods doesn't show that they're right.", "quantities": [{"quantity": "the boundary's energy, in J/m²"}, {"quantity": "the work of separation, in J/m²"}, {"quantity": "the excess volume, in Å³/Å²", "methods_and_checks": ["DFT at 0 K in the DFT code, on the lowest form that a search with potentials found, but for any that was set aside. r²SCAN relaxed it, and PBEsol and RPBE are single points, scaled to their own bulk volumes. The boundary has the crystal's own composition. The parted faces keep the boundary's repeat, with no larger reconstruction, and may keep part of the boundary. A larger repeat or a further search may find a weaker cut. Our energies of conducting compounds' boundaries have no lab check, as we found no usable measurement."], "members": [{"member": "23.1°, Σ75 (7-51)[11-2] symmetric tilt boundary", "note": "So one of another composition may be lower. Few or none of the search's random starts led straight to this form, so a lower one may well exist. The grains are distorted even in their middles (an atom's neighbours lie up to 0.13 Å from their places), so the two boundaries interact. ", "r²SCAN": 0.13}, {"member": "44.4°, Σ21 (4-21)[11-2] symmetric tilt boundary", "note": "So one of another composition may be lower. The grains are distorted even in their middles (an atom's neighbours lie up to 0.20 Å from their places), so the two boundaries interact. ", "r²SCAN": 0.23}, {"member": "63.0°, Σ11 (113)[1-10] symmetric tilt boundary", "note": "So one of another composition may be lower.", "r²SCAN": 0.06}, {"member": "78.5°, Σ15 (5-12)[11-2] symmetric tilt boundary", "note": "So one of another composition may be lower. Few or none of the search's random starts led straight to this form, so a lower one may well exist.", "r²SCAN": 0.24}, {"member": "85.1°, Σ59 (7-13)[11-2] symmetric tilt boundary", "note": "So one of another composition may be lower. Few or none of the search's random starts led straight to this form, so a lower one may well exist.", "r²SCAN": 0.07}, {"member": "101.5°, Σ5 (210)[001] symmetric tilt boundary", "note": "So one of another composition may be lower. Few or none of the search's random starts led straight to this form, so a lower one may well exist.", "r²SCAN": -0.14}, {"member": "122.9°, Σ35 (513)[11-2] symmetric tilt boundary", "note": "So one of another composition may be lower.", "r²SCAN": 0.31}, {"member": "135.6°, Σ7 (321)[-111] symmetric tilt boundary", "note": "So one of another composition may be lower.", "r²SCAN": 0.16}, {"member": "143.8°, Σ83 (735)[11-2] symmetric tilt boundary", "note": "So one of another composition may be lower. The grains are distorted even in their middles (an atom's neighbours lie up to 0.17 Å from their places), so the two boundaries interact. ", "r²SCAN": 0.11}, {"member": "149.6°, Σ29 (423)[11-2] symmetric tilt boundary", "note": "So one of another composition may be lower.", "r²SCAN": 0.24}, {"member": "180.0°, Σ3 (111)[1-10] symmetric tilt boundary", "note": "So one of another composition may be lower. Few or none of the search's random starts led straight to this form, so a lower one may well exist. Its disturbed atoms lie in separate layers, so the cell has a further fault beside the named boundary, and the values are those of both together.", "r²SCAN": -0.1}]}]}